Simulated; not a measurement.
{"material": "Fm-3m Pt(110) on P2₁/c Ca₃WO₆(010)", "family": "metals on semiconductors and insulators", "design": {"substrate": "Ca3WO6", "film": "Pt", "fit": 1}, "method": "One abrupt interface between two stoichiometric slabs in vacuum, at 0 K, with the film strained to the substrate. Indices are on the axes of each space group's standard setting. Each crystal was relaxed beforehand in r²SCAN+rVV10 in VASP. The learned potential PET-MAD ranked its faces and endings, and with D3 chose the arrangement, and but for magnetic metals and some other magnets set the film's thinning and inner displacements and each slab's far face, which DFT holds as they are. r²SCAN+rVV10 in our DFT code (PAW, 480 eV, dipole correction) relaxed up to 6 Å on each side of the interface, and the same atoms of each slab alone, for up to three pairs of endings. The values are those of the pair with the highest work of separation less the cost of its two cuts, which is the potential's less what the bare slabs gain in DFT. Band edges are those of the unstrained bulk crystals in HSE06, plus any spin–orbit shift from r²SCAN in VASP, lined up by the atoms' potentials in each slab's middle, and followed to the interface along any field there.", "check_against_measurements": {"summary": "The barriers were compared with published measurements on 249 pairs, whatever face was measured and with a pair's two barriers related by its measured gap, and were 0.45 eV off for electrons and 0.53 for holes (root mean square), with the largest misses on wide gaps. Their differences between two substrates under one metal beat predicting none, though for electrons only narrowly without the gaps of over 5 eV, but those between two metals on one substrate didn't: they were 0.44 eV off against 0.38, though 70% of those measured at 0.2 eV or more had the right sign. The works were compared with those of 62 pairs, mostly from liquid drops on ceramics or glass and then raised by 28% (the median by which the solid metals' calculated surface energies exceed their liquids' measured surface tensions), and were 0.76 J/m² too high on average, most of all on nitrides, SiC and diamond, and their differences were worse than predicting none (1.04 against 0.54 J/m²). The dipole is unchecked. Where two metals' barriers were calculated to differ by 0.65 eV or more, the measured difference was typically a third of that, so a ranking of metals is the calculation's, and may not hold in real contacts. The 25 electron barriers that were calculated at 0.6 eV or less, with 1.5 eV or more for holes, were 0.5 eV too low on average. About a fifth of the library was added after this comparison: most of its magnets, ordered alloys and semimetals, every crystal of over 24 atoms, and those with Pr, Nd or a noble gas. Eleven electron barriers with those metals, seven of them Cr's, were then 0.77 eV off, or 0.43 without Cr on BN, which was 2.2 eV too low. Three more were stopped unfinished.", "properties": {"electron barrier": {"bar": "missed, with an error in a change of substrate of 0.63 eV, against a bar of 0.40 and 1.31 for predicting no change", "least_change_taken_as_resolved": "0.65 eV"}, "hole barrier": {"bar": "missed, with an error in a change of substrate of 0.80 eV, against a bar of 0.40 and 1.71 for predicting no change", "least_change_taken_as_resolved": "0.8 eV"}}, "failed": {"a barrier's change between two metals on one substrate": "an error of 0.44 eV, against a bar of 0.40 and 0.38 for predicting no change", "work of separation": "an error in a change of 1.04 J/m², against a bar of 0.45 and 0.54 for predicting no change"}}, "known_limit": "Against measurements of liquid metals on crystals with a gap, this method's works of separation did worse than predicting no change. They are those of ideal, clean faces, and can be many times the measured ones, above all on diamond, SiC and nitrides.", "warnings": ["Nothing tests how far the two crystals would react in time, or whether this interface could be grown. Other faces, endings or oxygen contents can give very different values."], "substrate": {"formula": "Ca3WO6", "space_group": "P2_1/c", "lattice_lengths_A": [5.518, 5.811, 9.664], "face": "(010)", "cells_in_the_ending": 1, "outer_planes_before_relaxing": "O₂, CaO at 1.0 Å, CaW at 1.3 Å, CaO at 1.6 Å", "on_the_relaxed_bare_face": "each element's outermost atom lies at a depth of 0.0 Å for O, 0.7 Å for Ca and 1.2 Å for W", "hse06_gap_eV": 4.62, "r2scan_rvv10_gap_without_spin_orbit_coupling_eV": 3.63, "spin_orbit_coupling_included": true, "bare_ionisation_energy_eV": 7.36, "bare_electron_affinity_eV": 2.74}, "film": {"formula": "Pt", "space_group": "Fm-3m", "lattice_lengths_A": [3.935, 3.935, 3.935], "face": "(110)", "cells_in_the_ending": 1, "outer_planes_before_relaxing": "Pt, Pt at 1.4 Å, Pt at 2.8 Å", "note": "The lattice lengths are the unstrained crystal's, and the bare levels the strained film's.", "bare_work_function_eV": 5.43}, "fit": "4 cells of Pt(110) on 1 of Ca₃WO₆(010), with [1-10] along [100], in 44.0 Å² and 106 atoms; the film is strained by +1.3% and −0.9% in the plane and +0.0% along its normal", "values": {"electron_barrier_eV": 1.66, "hole_barrier_eV": 2.96, "work_of_separation_J_per_m2": 1.73, "shortest_distance_across_A": 2.0, "interface_dipole_eV": 1.03}, "standard_errors": {}, "definitions": {"electron_barrier_eV": "The substrate's conduction edge less the Fermi level.", "hole_barrier_eV": "The Fermi level less the substrate's valence edge.", "work_of_separation_J_per_m2": "The energy to part the interface into two relaxed slabs, with the film still strained.", "shortest_distance_across_A": "The shortest distance between an atom of the substrate and one of the film.", "interface_dipole_eV": "How far joining raises the film's levels against the substrate's, from where a common vacuum level puts them."}, "search": ["the learned potential PET-MAD, with D3's dispersion, relaxed 32 placings of 2 pairs of endings, and has a work of separation of 1.77 J/m² for this one", "Ca₃WO₆ ends, before relaxing and in one cell of its face, in O₂, CaO at 1.0 Å, CaW at 1.3 Å, CaO at 1.6 Å"], "other_endings": ["in the same DFT with Ca₃WO₆ ending in O, O at 0.6 Å, CaO at 1.3 Å, CaW at 1.6 Å (the cut goes through a plane of O₂, and leaves it partly filled, with O), which ranks 0.21 J/m² behind: electron barrier 1.74 eV, hole barrier 2.88 eV, dipole +0.89 eV and work of separation 1.56 J/m², with a bare ionisation energy of 7.42 eV for Ca₃WO₆ and Pt–O nearest across (its joined cell's furthest atom, of O, moved 0.34 Å)"], "bonding": "shortest distance across 2.00 Å (Pt–O, the film's atom first); contacts within 1.17 times their covalent radii and 0.7 Å of both atoms' shortest: Pt–O 4.5 per nm² at 2.00–2.02 Å, Pt–Ca 6.8 per nm² at 2.90–3.60 Å, Pt–W 2.3 per nm² at 2.99 Å", "structure": {"cell_A": [[5.518, 0.0, 0.0], [-0.049, 7.967, 0.0], [0.0, 0.0, 46.08]], "symbols": "O O Ca O Ca W O Ca O O O O Ca O Ca W O Ca O O O O Ca O Ca W O Ca O O O O Ca O Ca W O Ca O O O O Ca O Ca W O Ca O O O O Ca O Ca W O Ca O O O O Ca O Ca W O Ca O O Pt Pt Pt Pt Pt Pt Pt Pt Pt Pt Pt Pt Pt Pt Pt Pt Pt Pt Pt Pt Pt Pt Pt Pt Pt Pt Pt Pt Pt Pt Pt Pt Pt Pt Pt Pt", "substrate_atoms": 70, "positions_from_the_learned_potential_A": [[0.61, 3.94, 7.05], [1.23, 0.2, 7.14], [0.15, 5.95, 7.78], [3.31, 1.77, 7.59], [2.67, 3.96, 7.73], [2.68, 0.15, 8.24], [2.41, 6.21, 8.22], [-0.0, 2.08, 8.04], [4.42, 7.69, 8.77], [4.51, 4.57, 9.33], [1.94, 0.57, 9.82], [1.61, 3.69, 9.85], [2.81, 5.79, 10.57], [4.9, 2.21, 10.47], [5.45, 0.04, 10.86], [-0.0, 3.99, 10.82], [0.58, 5.82, 11.14], [2.71, 2.2, 11.29], [3.95, 4.34, 11.93], [3.63, 7.4, 12.17], [0.9, 3.42, 12.47], [1.19, 0.4, 12.75], [5.39, 6.02, 13.42], [3.39, 1.79, 13.46], [2.73, 3.98, 13.77], [2.76, 0.0, 13.77], [2.08, 6.17, 14.08], [0.08, 1.94, 14.12], [4.28, 7.56, 14.78], [4.57, 4.55, 15.07], [1.84, 0.57, 15.37], [1.55, 3.58, 15.66], [2.81, 5.93, 16.33], [4.87, 2.19, 16.36], [0.0, 0.0, 16.67], [-0.02, 3.98, 16.67], [0.6, 5.78, 16.99], [2.65, 2.04, 17.02], [3.92, 4.39, 17.69], [3.63, 7.4, 17.98], [0.9, 3.42, 18.28], [1.19, 0.4, 18.56], [5.39, 6.02, 19.23], [3.39, 1.79, 19.27], [2.73, 3.98, 19.58], [2.76, 0.0, 19.58], [2.08, 6.17, 19.89], [0.08, 1.94, 19.93], [4.28, 7.56, 20.6], [4.57, 4.55, 20.88], [1.84, 0.59, 21.19], [1.53, 3.64, 21.46], [2.76, 5.79, 22.07], [4.88, 2.16, 22.17], [-0.01, 7.94, 22.46], [5.47, 3.97, 22.53], [0.56, 5.76, 22.9], [2.67, 2.15, 22.77], [3.85, 4.3, 23.48], [3.51, 7.46, 23.54], [0.91, 3.35, 24.05], [1.06, 0.33, 24.54], [-0.01, 5.94, 25.24], [3.19, 1.75, 25.1], [2.72, 3.95, 25.51], [2.73, 7.87, 25.13], [2.2, 6.16, 25.61], [5.43, 1.92, 25.86], [4.35, 7.69, 26.14], [4.82, 4.08, 26.22], [1.7, 7.94, 39.03], [3.09, 5.95, 37.86], [4.45, 7.94, 36.36], [3.08, 5.95, 34.98], [1.69, 7.94, 33.62], [3.08, 5.96, 32.23], [1.69, 7.93, 30.83], [3.06, 5.95, 29.39], [1.76, 0.03, 28.01], [1.72, 3.96, 39.03], [3.11, 1.97, 37.86], [4.47, 3.96, 36.36], [3.1, 1.97, 34.98], [1.71, 3.96, 33.62], [3.11, 1.95, 32.22], [1.71, 3.96, 30.91], [3.1, 1.97, 29.34], [1.69, 3.94, 28.22], [4.46, 7.94, 39.03], [0.33, 5.95, 37.86], [1.69, 7.94, 36.36], [0.32, 5.95, 34.98], [4.44, 7.94, 33.62], [0.31, 5.95, 32.22], [4.45, 7.95, 30.77], [0.35, 5.98, 29.35], [4.44, 7.92, 28.16], [4.48, 3.96, 39.03], [0.35, 1.97, 37.86], [1.71, 3.96, 36.36], [0.35, 1.97, 34.98], [4.47, 3.96, 33.62], [0.34, 1.96, 32.22], [4.46, 3.94, 30.79], [0.37, 1.94, 29.36], [4.48, 3.99, 28.18]], "relaxed_positions_A": [[0.61, 3.94, 7.05], [1.23, 0.2, 7.14], [0.15, 5.95, 7.78], [3.31, 1.77, 7.59], [2.67, 3.96, 7.73], [2.68, 0.15, 8.24], [2.41, 6.21, 8.22], [-0.0, 2.08, 8.04], [4.42, 7.69, 8.77], [4.51, 4.57, 9.33], [1.94, 0.57, 9.82], [1.61, 3.69, 9.85], [2.81, 5.79, 10.57], [4.9, 2.21, 10.47], [5.45, 0.04, 10.86], [-0.0, 3.99, 10.82], [0.58, 5.82, 11.14], [2.71, 2.2, 11.29], [3.95, 4.34, 11.93], [3.63, 7.4, 12.17], [0.9, 3.42, 12.47], [1.19, 0.4, 12.75], [5.39, 6.02, 13.42], [3.39, 1.79, 13.46], [2.73, 3.98, 13.77], [2.76, 0.0, 13.77], [2.08, 6.17, 14.08], [0.08, 1.94, 14.12], [4.28, 7.56, 14.78], [4.57, 4.55, 15.07], [1.84, 0.57, 15.37], [1.55, 3.58, 15.66], [2.81, 5.93, 16.33], [4.87, 2.19, 16.36], [0.0, 0.0, 16.67], [-0.02, 3.98, 16.67], [0.6, 5.78, 16.99], [2.65, 2.04, 17.02], [3.92, 4.39, 17.69], [3.63, 7.4, 17.98], [0.9, 3.42, 18.28], [1.19, 0.4, 18.56], [5.39, 6.02, 19.23], [3.39, 1.79, 19.27], [2.73, 3.98, 19.58], [2.76, 0.0, 19.58], [2.08, 6.17, 19.89], [0.08, 1.94, 19.93], [4.28, 7.56, 20.6], [4.57, 4.55, 20.88], [1.83, 0.59, 21.18], [1.53, 3.62, 21.45], [2.77, 5.81, 22.09], [4.87, 2.16, 22.16], [-0.02, 7.94, 22.47], [5.47, 3.96, 22.52], [0.56, 5.76, 22.86], [2.67, 2.14, 22.79], [3.86, 4.3, 23.48], [3.54, 7.43, 23.61], [0.91, 3.35, 24.04], [1.05, 0.33, 24.52], [-0.07, 5.94, 25.17], [3.17, 1.75, 25.11], [2.7, 3.95, 25.51], [2.7, 7.86, 25.18], [2.14, 6.14, 25.59], [5.41, 1.92, 25.82], [4.34, 7.68, 26.17], [4.81, 4.08, 26.2], [1.73, 7.97, 39.02], [3.12, 5.98, 37.86], [4.49, 7.97, 36.36], [3.12, 5.98, 34.98], [1.72, 7.97, 33.62], [3.13, 5.99, 32.23], [1.74, 7.97, 30.84], [3.12, 5.98, 29.42], [1.84, 0.06, 28.03], [1.76, 3.99, 39.02], [3.15, 1.99, 37.86], [4.51, 3.99, 36.36], [3.14, 1.99, 34.98], [1.75, 3.98, 33.62], [3.15, 1.98, 32.22], [1.75, 3.98, 30.94], [3.16, 1.99, 29.39], [1.77, 3.98, 28.26], [4.49, 7.97, 39.02], [0.36, 5.98, 37.86], [1.73, 7.97, 36.36], [0.36, 5.98, 34.98], [4.48, 7.97, 33.62], [0.35, 5.99, 32.23], [4.5, 7.97, 30.78], [0.41, 6.01, 29.4], [4.51, 7.93, 28.17], [4.52, 3.99, 39.02], [0.39, 1.99, 37.86], [1.75, 3.99, 36.36], [0.38, 1.99, 34.98], [4.51, 3.98, 33.62], [0.37, 1.98, 32.22], [4.51, 3.97, 30.81], [0.42, 1.96, 29.38], [4.56, 4.01, 28.19]], "largest_force_eV_per_A": 0.06}, "run_times": ["structure search with the learned potential PET-MAD and D3 (106 atoms): 197 s on 16 vCPUs (AMD EPYC).", "r²SCAN+rVV10 potentials and edges of a bulk crystal in our DFT code (20 atoms): 10 s on 16 vCPUs (Intel Xeon).", "HSE06 band edges of a bulk crystal in our DFT code (20 atoms): 14 s on 60 vCPUs (Intel Xeon).", "r²SCAN+rVV10 relaxation of a slab in our DFT code, 5 runs (36 to 106 atoms): 36 to 555 s each on 16 vCPUs (AMD EPYC, Intel Xeon).", "r²SCAN+rVV10 single point of a slab in our DFT code, 5 runs (36 to 106 atoms): 84 to 389 s each on 16 vCPUs (AMD EPYC, Intel Xeon)."]}